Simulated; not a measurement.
{"series": "Adsorption of N2H4 on bare oxides", "what_changes": "the oxide", "about": "These values are gathered from the members' own records, and the series may have further members that aren't given here. A pair of members is compared in the methods that have both. The methods disagree on it if two put it in opposite orders, each by more than any stated margin, and it's otherwise too close to tell if one is within that margin. Signs are counted likewise. A percentage is null where the mean size is within the margin. Agreement between methods doesn't show that they're right.", "quantities": [{"quantity": "adsorption energy, in eV", "methods_and_checks": ["Plane-wave PAW DFT, with one adsorbate in a periodic slab's cell. A learned potential proposed the poses, r²SCAN+rVV10 relaxed the best, and the other functionals took its lowest structure, which they relaxed again on metals and left as it was elsewhere, so another form may be lower in them. Each value is for the lowest structure found in which the adsorbate stays whole, counted from the clean slab and the free adsorbate, and is negative for binding. A member that reacted in every start, or in effect in its lowest structure, is missing. Reactions weren't searched for and no barrier was calculated, so a member with no remark on a lower product may be only metastable too. Members can also differ in their cell, as each one's coverage shows, and unlike surfaces in their slab's thickness and in how fully they're ended."], "members": [{"member": "bare MgO(100)", "note": "0.7 per nm²; N bonded to the surface's Mg at 2.37 Å", "r²SCAN+rVV10": -0.93, "rev-vdW-DF2": -0.78, "RPBE-D3": -0.87, "HSE06-D3": -0.92, "ωB97M-V": -0.89}, {"member": "bare α-Al₂O₃(0001)", "note": "0.7 per nm²; N bonded to the surface's Al at 1.96 Å", "r²SCAN+rVV10": -2.04, "rev-vdW-DF2": -1.86, "RPBE-D3": -1.82, "HSE06-D3": -2.02, "ωB97M-V": -1.97}, {"member": "bare α-quartz SiO₂(0001), closed by siloxane bridges", "note": "0.7 per nm²; N bonded to the surface's Si at 2.09 Å; its class is unchecked against measurements", "r²SCAN+rVV10": -0.4, "rev-vdW-DF2": -0.33, "RPBE-D3": -0.26, "HSE06-D3": -0.33, "ωB97M-V": -0.36}, {"member": "bare anatase TiO₂(101)", "note": "0.9 per nm²; N bonded to the surface's Ti at 2.22 Å, hydrogen-bonded", "r²SCAN+rVV10": -1.46, "rev-vdW-DF2": -1.3, "RPBE-D3": -1.28, "HSE06-D3": -1.43, "ωB97M-V": -1.4}, {"member": "bare Cu₂O(111)", "note": "0.8 per nm²; N bonded to the surface's Cu at 1.91 Å, hydrogen-bonded; counted from another form of the clean slab, 0.12 eV below its first in r²SCAN+rVV10", "r²SCAN+rVV10": -1.78, "rev-vdW-DF2": -1.64, "RPBE-D3": -1.8, "HSE06-D3": -1.81, "ωB97M-V": -1.89}, {"member": "bare wurtzite ZnO(10-10)", "note": "0.7 per nm²; N bonded to the surface's Zn at 2.13 Å, hydrogen-bonded", "r²SCAN+rVV10": -1.99, "rev-vdW-DF2": -1.83, "RPBE-D3": -1.91, "HSE06-D3": -1.85, "ωB97M-V": -1.92}, {"member": "bare β-Ga₂O₃(010)", "note": "0.7 per nm²; N bonded to the surface's Ga at 2.08 Å, hydrogen-bonded; counted from a metastable form of the clean slab", "r²SCAN+rVV10": -3.26, "rev-vdW-DF2": -2.94, "RPBE-D3": -2.7, "HSE06-D3": -3.14, "ωB97M-V": -3.21}, {"member": "bare bixbyite Y₂O₃(111)", "note": "0.5 per nm²; N bonded to the surface's Y at 2.65 Å, hydrogen-bonded", "r²SCAN+rVV10": -1.52, "rev-vdW-DF2": -1.4, "RPBE-D3": -1.3, "HSE06-D3": -1.49, "ωB97M-V": -1.54}, {"member": "bare monoclinic ZrO₂(-111)", "note": "0.8 per nm²; N bonded to the surface's Zr at 2.48 Å, hydrogen-bonded", "r²SCAN+rVV10": -1.95, "rev-vdW-DF2": -1.78, "RPBE-D3": -1.61, "HSE06-D3": -1.86, "ωB97M-V": -1.96}, {"member": "bare bixbyite In₂O₃(111)", "note": "0.6 per nm²; N bonded to the surface's In at 2.44 Å; its own record has a doubt", "r²SCAN+rVV10": -1.58, "rev-vdW-DF2": -1.36, "RPBE-D3": -1.23, "HSE06-D3": -1.44, "ωB97M-V": -1.53}, {"member": "bare rutile SnO₂(110)", "note": "0.8 per nm²; N bonded to the surface's Sn at 2.36 Å, hydrogen-bonded", "r²SCAN+rVV10": -2.54, "rev-vdW-DF2": -2.25, "RPBE-D3": -1.97, "HSE06-D3": -2.42, "ωB97M-V": -2.55}, {"member": "bare hexagonal La₂O₃(0001)", "note": "0.8 per nm²; N bonded to the surface's La at 2.72 Å, hydrogen-bonded", "r²SCAN+rVV10": -0.86, "rev-vdW-DF2": -0.78, "RPBE-D3": -0.74, "HSE06-D3": -0.91, "ωB97M-V": -0.86}, {"member": "bare monoclinic HfO₂(-111)", "note": "0.8 per nm²; N bonded to the surface's Hf at 2.44 Å, hydrogen-bonded", "r²SCAN+rVV10": -2.09, "rev-vdW-DF2": -1.88, "RPBE-D3": -1.71, "HSE06-D3": -1.97, "ωB97M-V": -2.09}], "agreement": {"margin": 0.05, "all methods": {"on_each_member's_sign": {"agree": 13, "disagree": 0}, "on_each_pair's_order": {"agree": 65, "disagree": 6, "too_close_to_tell": 7}}, "rev-vdW-DF2 against r²SCAN+rVV10": {"on_each_member's_sign": {"agree": 13, "disagree": 0}, "on_each_pair's_order": {"agree": 72, "disagree": 0, "too_close_to_tell": 6}, "mean_difference": 0.175, "mean_absolute_difference_as_percent_of_the_mean_size": 10.1, "mean_absolute_difference_in_changes_between_members_as_percent_of_their_mean_size": 9.7}, "RPBE-D3 against r²SCAN+rVV10": {"on_each_member's_sign": {"agree": 13, "disagree": 0}, "on_each_pair's_order": {"agree": 68, "disagree": 4, "too_close_to_tell": 6}, "mean_difference": 0.246, "mean_absolute_difference_as_percent_of_the_mean_size": 14.5, "mean_absolute_difference_in_changes_between_members_as_percent_of_their_mean_size": 25.2}, "HSE06-D3 against r²SCAN+rVV10": {"on_each_member's_sign": {"agree": 13, "disagree": 0}, "on_each_pair's_order": {"agree": 70, "disagree": 0, "too_close_to_tell": 8}, "mean_difference": 0.0623, "mean_absolute_difference_as_percent_of_the_mean_size": 4.3, "mean_absolute_difference_in_changes_between_members_as_percent_of_their_mean_size": 8.9}, "ωB97M-V against r²SCAN+rVV10": {"on_each_member's_sign": {"agree": 13, "disagree": 0}, "on_each_pair's_order": {"agree": 71, "disagree": 0, "too_close_to_tell": 7}, "mean_difference": 0.0177, "mean_absolute_difference_as_percent_of_the_mean_size": 2.4, "mean_absolute_difference_in_changes_between_members_as_percent_of_their_mean_size": 6.4}}}]}